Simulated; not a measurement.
{"series": "Ordered monolayers: R = ethyl; bare anatase TiO₂(101); 3.45 molecules per nm²", "what_changes": "the head", "about": "These values are gathered from the members' own records, and the series may have further members that aren't given here. A pair of members is compared in the methods that have both. The methods disagree on it if two put it in opposite orders, each by more than any stated margin, and it's otherwise too close to tell if one is within that margin. Signs are counted likewise. A percentage is null where the mean size is within the margin. Agreement between methods doesn't show that they're right.", "quantities": [{"quantity": "the energy of the equation, per molecule, in eV", "methods_and_checks": ["Plane-wave PAW DFT in VASP 6.6.1, at 0 K with no vibrations. rev-vdW-DF2 relaxed the structures, and r²SCAN+rVV10, optB88-vdW and BEEF-vdW are single points on those. These calculations missed our marks against measured monolayers, as their changes of work function are off by 69 to 87%, mostly too negative, and their energies are unchecked. A second, harder search of 55 random layers found a packing over 0.1 eV lower for 3 of them, by up to 0.3 eV (16%). It moved their changes of work function, which depend strongly on the packing, by about 0.14 eV (12%) on average, and by up to 1.6 eV."], "members": [{"member": "R–COOH → RCOO* + H*", "rev-vdW-DF2": -1.41, "r²SCAN+rVV10": -1.58, "optB88-vdW": -1.59, "BEEF-vdW": -1.02}, {"member": "R–PO(OH)₂ → RPO₃H* + H*", "rev-vdW-DF2": -2.29, "r²SCAN+rVV10": -2.52, "optB88-vdW": -2.5, "BEEF-vdW": -1.78}, {"member": "R–SH → RS* + H*", "note": "Protons moved as it relaxed. In each cell the molecules have given none to the face, where by the equation they give 2. The values are of the relaxed structure.", "rev-vdW-DF2": -0.9, "r²SCAN+rVV10": -0.98, "optB88-vdW": -1.05, "BEEF-vdW": -0.63}], "agreement": {"margin": 0.1, "all methods": {"on_each_member's_sign": {"agree": 3, "disagree": 0}, "on_each_pair's_order": {"agree": 3, "disagree": 0}}, "r²SCAN+rVV10 against rev-vdW-DF2": {"on_each_member's_sign": {"agree": 3, "disagree": 0}, "on_each_pair's_order": {"agree": 3, "disagree": 0}, "mean_difference": -0.16, "mean_absolute_difference_as_percent_of_the_mean_size": 10.4, "mean_absolute_difference_in_changes_between_members_as_percent_of_their_mean_size": 10.8}, "optB88-vdW against rev-vdW-DF2": {"on_each_member's_sign": {"agree": 3, "disagree": 0}, "on_each_pair's_order": {"agree": 3, "disagree": 0}, "mean_difference": -0.18, "mean_absolute_difference_as_percent_of_the_mean_size": 11.7, "mean_absolute_difference_in_changes_between_members_as_percent_of_their_mean_size": 4.3}, "BEEF-vdW against rev-vdW-DF2": {"on_each_member's_sign": {"agree": 3, "disagree": 0}, "on_each_pair's_order": {"agree": 3, "disagree": 0}, "mean_difference": 0.39, "mean_absolute_difference_as_percent_of_the_mean_size": 25.4, "mean_absolute_difference_in_changes_between_members_as_percent_of_their_mean_size": 17.3}}}, {"quantity": "the change of work function, in eV", "methods_and_checks": ["Plane-wave PAW DFT in VASP 6.6.1, at 0 K with no vibrations. rev-vdW-DF2 relaxed the structures, and r²SCAN+rVV10, optB88-vdW and BEEF-vdW are single points on those. These calculations missed our marks against measured monolayers, as their changes of work function are off by 69 to 87%, mostly too negative, and their energies are unchecked. A second, harder search of 55 random layers found a packing over 0.1 eV lower for 3 of them, by up to 0.3 eV (16%). It moved their changes of work function, which depend strongly on the packing, by about 0.14 eV (12%) on average, and by up to 1.6 eV."], "members": [{"member": "R–COOH → RCOO* + H*", "rev-vdW-DF2": -1.39, "r²SCAN+rVV10": -1.37, "optB88-vdW": -1.38, "BEEF-vdW": -1.29}, {"member": "R–PO(OH)₂ → RPO₃H* + H*", "rev-vdW-DF2": -1.52, "r²SCAN+rVV10": -1.49, "optB88-vdW": -1.52, "BEEF-vdW": -1.43}, {"member": "R–SH → RS* + H*", "note": "Protons moved as it relaxed. In each cell the molecules have given none to the face, where by the equation they give 2. The values are of the relaxed structure.", "rev-vdW-DF2": -1.57, "r²SCAN+rVV10": -1.6, "optB88-vdW": -1.57, "BEEF-vdW": -1.54}], "agreement": {"margin": 0.3, "all methods": {"on_each_member's_sign": {"agree": 3, "disagree": 0}, "on_each_pair's_order": {"agree": 0, "disagree": 0, "too_close_to_tell": 3}}, "r²SCAN+rVV10 against rev-vdW-DF2": {"on_each_member's_sign": {"agree": 3, "disagree": 0}, "on_each_pair's_order": {"agree": 0, "disagree": 0, "too_close_to_tell": 3}, "mean_difference": 0.00667, "mean_absolute_difference_as_percent_of_the_mean_size": 1.8, "mean_absolute_difference_in_changes_between_members_as_percent_of_their_mean_size": null}, "optB88-vdW against rev-vdW-DF2": {"on_each_member's_sign": {"agree": 3, "disagree": 0}, "on_each_pair's_order": {"agree": 0, "disagree": 0, "too_close_to_tell": 3}, "mean_difference": 0.00333, "mean_absolute_difference_as_percent_of_the_mean_size": 0.2, "mean_absolute_difference_in_changes_between_members_as_percent_of_their_mean_size": null}, "BEEF-vdW against rev-vdW-DF2": {"on_each_member's_sign": {"agree": 3, "disagree": 0}, "on_each_pair's_order": {"agree": 0, "disagree": 0, "too_close_to_tell": 3}, "mean_difference": 0.0733, "mean_absolute_difference_as_percent_of_the_mean_size": 4.9, "mean_absolute_difference_in_changes_between_members_as_percent_of_their_mean_size": null}}}]}